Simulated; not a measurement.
{"formula": "RaVSe3", "space_group": "Cmc2_1", "property": "effective masses", "method": {"name": "r²SCAN+rVV10 without spin–orbit coupling or phonons, as the bare bands' conductivity masses, averaged over each edge's carriers at 300 K", "program": "The DFT code and BoltzTraP2 26.3.1", "known_error": "Our tests don't cover masses that fail their checks, or that are from a gap under 0.1 eV."}, "notes": ["The remaining notes are on the crystal's structure and ground state.", "Nearly all the compounds of Ra from which the hull is built are copies of like elements' compounds, so a missing competing phase is likelier than usual.", "r²SCAN+rVV10 can choose the wrong magnetic order, or give one to a crystal that really has none."], "caution": "Some of these results are doubtful; see the notes after them.", "structure": {"cell": {"a": 7.201, "b": 12.156, "c": 5.942}, "sites": [["Ra", "4a", 0, 0.1624, 0], ["V", "4a", 0, 0.4725, 0.274], ["Se", "4a", 0, 0.3251, 0.5125], ["Se", "8b", 0.2407, 0.4197, 0.9908]], "relaxed_in": "r²SCAN+rVV10", "starting_structure": "a guess, made by putting other elements into another crystal's structure, with its cell estimated from like compounds, by learned potentials and a fit to DFT's volumes"}, "values": {"electron_mass_mₑ": null, "hole_mass_mₑ": null}, "ground_state": {"method": "r²SCAN+rVV10", "program": "dft", "energy_above_hull_meV_per_atom": 0, "magnetic_order": "ferromagnetic"}, "notes_on_the_results": {"notes": ["Carrier masses, by BoltzTraP2 on the DFT code's bands in r²SCAN+rVV10 without spin–orbit coupling, whose gap is 0.08 eV. They are averaged over the carriers in all of a band edge's valleys at 300 K, with one relaxation time. Below, k is in the reciprocal axes of the conventional cell. The figures in these notes are only a guide, and aren't given as values.", "Electrons, whose edge lies at a point near k = (0, 0, 0.29): 0.88 mₑ along b, 1.04 along c and 1.34 along a, with a harmonic mean of 1.05. Their density-of-states mass, that of one band with both spins which would hold as many carriers as all their valleys do, is 0.93 mₑ. At the edge's own wavevector, the next band of its spin lies 0.29 eV higher. Among the states within 0.1 eV of the edge, that vertical distance falls to about 0.08 eV. The other spin's edge lies about 0.22 eV higher.", "Holes, whose edge lies at Γ: 0.65 mₑ along b, 0.84 along c and 0.88 along a, with a harmonic mean of 0.78. Their density-of-states mass, that of one band with both spins which would hold as many carriers as all their valleys do, is 0.53 mₑ. At the edge's own wavevector, the next band of its spin lies 0.06 eV lower. Among the states within 0.1 eV of the edge, that vertical distance falls to zero. The other spin's edge lies about 0.12 eV lower.", "With a gap under 0.1 eV the masses are unsure, since a slight error in the levels could close it, or change a light mass greatly.", "The remaining notes are on the crystal's structure and ground state.", "Calculated moments can open a gap as narrow as this crystal's in one that is really a metal, as r²SCAN's do in TaSe₂, though a real gap may also be wider."]}, "run_times": {"this_property": ["r²SCAN+rVV10 single point with band energies, 6 runs (10 atoms, 336 k-points, spin-polarised): from 1.7 min (bands at 45 k-points) to 4.0 min (bands at 320 k-points) on 16 vCPUs, summing to 16 min.", "BoltzTraP2, band interpolation and Boltzmann transport (10 atoms, 10 bands, 578 irreducible k-points): 16 s on 4 vCPUs (Intel Xeon).", "Together these used 4.3 vCPU-hours."]}}